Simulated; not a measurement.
{"material": "Pnma FeB(110) on R-3m RbYS₂(10-14)", "family": "metals on semiconductors and insulators", "design": {"substrate": "RbYS2", "film": "FeB", "fit": 1}, "method": "One abrupt interface between two stoichiometric slabs in vacuum, at 0 K, with the film strained to the substrate. Indices are on the axes of each space group's standard setting. Each crystal was relaxed beforehand in r²SCAN+rVV10 in VASP. The learned potential PET-MAD ranked its faces and endings, and with D3 chose the arrangement, and but for magnetic metals and some other magnets set the film's thinning and inner displacements and each slab's far face, which DFT holds as they are. r²SCAN+rVV10 in our DFT code (PAW, 480 eV, dipole correction) relaxed up to 6 Å on each side of the interface, and the same atoms of each slab alone, for up to three pairs of endings. The values are those of the pair with the highest work of separation less the cost of its two cuts, which is the potential's less what the bare slabs gain in DFT. Band edges are those of the unstrained bulk crystals in HSE06, plus any spin–orbit shift from r²SCAN in VASP, lined up by the atoms' potentials in each slab's middle, and followed to the interface along any field there.", "check_against_measurements": {"summary": "The barriers were compared with published measurements on 249 pairs, whatever face was measured and with a pair's two barriers related by its measured gap, and were 0.45 eV off for electrons and 0.53 for holes (root mean square), with the largest misses on wide gaps. Their differences between two substrates under one metal beat predicting none, though for electrons only narrowly without the gaps of over 5 eV, but those between two metals on one substrate didn't: they were 0.44 eV off against 0.38, though 70% of those measured at 0.2 eV or more had the right sign. The works were compared with those of 62 pairs, mostly from liquid drops on ceramics or glass and then raised by 28% (the median by which the solid metals' calculated surface energies exceed their liquids' measured surface tensions), and were 0.76 J/m² too high on average, most of all on nitrides, SiC and diamond, and their differences were worse than predicting none (1.04 against 0.54 J/m²). The dipole is unchecked. Where two metals' barriers were calculated to differ by 0.65 eV or more, the measured difference was typically a third of that, so a ranking of metals is the calculation's, and may not hold in real contacts. The 25 electron barriers that were calculated at 0.6 eV or less, with 1.5 eV or more for holes, were 0.5 eV too low on average. About a fifth of the library was added after this comparison: most of its magnets, ordered alloys and semimetals, every crystal of over 24 atoms, and those with Pr, Nd or a noble gas. Eleven electron barriers with those metals, seven of them Cr's, were then 0.77 eV off, or 0.43 without Cr on BN, which was 2.2 eV too low. Three more were stopped unfinished.", "properties": {"electron barrier": {"bar": "missed, with an error in a change of substrate of 0.63 eV, against a bar of 0.40 and 1.31 for predicting no change", "least_change_taken_as_resolved": "0.65 eV"}, "hole barrier": {"bar": "missed, with an error in a change of substrate of 0.80 eV, against a bar of 0.40 and 1.71 for predicting no change", "least_change_taken_as_resolved": "0.8 eV"}}, "failed": {"a barrier's change between two metals on one substrate": "an error of 0.44 eV, against a bar of 0.40 and 0.38 for predicting no change", "work of separation": "an error in a change of 1.04 J/m², against a bar of 0.45 and 0.54 for predicting no change"}}, "known_limit": "Against measurements of liquid metals on crystals with a gap, this method's works of separation did worse than predicting no change. They are those of ideal, clean faces, and can be many times the measured ones, above all on diamond, SiC and nitrides. Our DFT code often warns that a k-mesh, which is shifted off Γ, lacks the crystal's symmetry. For 107 bulk crystals with that warning, the HSE06 gaps were within 0.1 eV of VASP's. Its effect on the slabs is untested.", "warnings": ["r²SCAN often makes a magnetic metal's moments too large, as it may FeB's.", "Nothing tests how far the two crystals would react in time, or whether this interface could be grown. Other faces, endings or oxygen contents can give very different values."], "substrate": {"formula": "RbYS2", "space_group": "R-3m", "lattice_lengths_A": [4.047, 4.047, 22.85], "face": "(10-14)", "cells_in_the_ending": 1, "outer_planes_before_relaxing": "RbYS, S at 0.4 Å, RbYS at 3.1 Å", "on_the_relaxed_bare_face": "each element's outermost atom lies at a depth of 0.0 Å for Rb, 0.1 Å for S and 0.5 Å for Y", "hse06_gap_eV": 3.22, "r2scan_rvv10_gap_without_spin_orbit_coupling_eV": 2.65, "spin_orbit_coupling_included": true, "bare_ionisation_energy_eV": 5.15, "bare_electron_affinity_eV": 1.93}, "film": {"formula": "FeB", "space_group": "Pnma", "lattice_lengths_A": [5.477, 2.916, 4.067], "face": "(110)", "cells_in_the_ending": 1, "outer_planes_before_relaxing": "Fe, B₂ at 0.5 Å, Fe at 0.9 Å, Fe at 1.3 Å", "on_the_relaxed_bare_face": "each element's outermost atom lies at a depth of 0.0 Å for Fe and 0.2 Å for B", "note": "The lattice lengths are the unstrained crystal's, and the bare levels the strained film's.", "bare_work_function_eV": 4.82}, "fit": "3 cells of FeB(110) on 2 of RbYS₂(10-14), with [001] along [1-210], in 72.3 Å² and 164 atoms; the film is strained by −0.5% and −4.0% in the plane and +2.5% along its normal", "values": {"electron_barrier_eV": 1.29, "hole_barrier_eV": 1.93, "work_of_separation_J_per_m2": 1.16, "shortest_distance_across_A": 2.28, "interface_dipole_eV": 1.6}, "standard_errors": {}, "definitions": {"electron_barrier_eV": "The substrate's conduction edge less the Fermi level.", "hole_barrier_eV": "The Fermi level less the substrate's valence edge.", "work_of_separation_J_per_m2": "The energy to part the interface into two relaxed slabs, with the film still strained.", "shortest_distance_across_A": "The shortest distance between an atom of the substrate and one of the film.", "interface_dipole_eV": "How far joining raises the film's levels against the substrate's, from where a common vacuum level puts them."}, "search": ["the learned potential PET-MAD, with D3's dispersion, relaxed 32 placings of 2 pairs of endings, and has a work of separation of 1.50 J/m² for this one", "RbYS₂ ends, before relaxing and in one cell of its face, in RbYS, S at 0.4 Å, RbYS at 3.1 Å", "FeB ends, before relaxing and in one cell of its face, in Fe, B₂ at 0.5 Å, Fe at 0.9 Å, Fe at 1.3 Å", "the potential has no spin, and was given Cr in place of Fe", "in the search, magnetic FeB kept its bulk's structure throughout"], "other_endings": ["in the same DFT with FeB ending in B, Fe at 0.4 Å, Fe at 0.7 Å, B₂ at 1.2 Å (the cut goes through a plane of B₂, and leaves it partly filled, with B), which ranks 0.43 J/m² behind: electron barrier 1.08 eV, hole barrier 2.14 eV, dipole +2.12 eV and work of separation 0.96 J/m², with a bare work function of 5.12 eV for FeB and B–S nearest across (its joined cell's furthest atom, of S, moved 0.94 Å; less sure, for the start of a reaction or of mixing)"], "bonding": "shortest distance across 2.28 Å (Fe–S, the film's atom first); contacts within 1.17 times their covalent radii and 0.7 Å of both atoms' shortest: Fe–S 4.1 per nm² at 2.28–2.44 Å, B–Y 2.8 per nm² at 2.73–3.07 Å, Fe–Y 2.8 per nm² at 3.01–3.65 Å, B–Rb 2.8 per nm² at 3.11–3.28 Å, Fe–Rb 4.1 per nm² at 3.48–3.77 Å", "magnetism": ["bulk FeB is ferromagnetic, with 2.2 µB on Fe and 2.0 µB for each formula unit, which came lowest from 10 collinear starts in VASP's r²SCAN before it was relaxed, by 5 meV for each magnetic atom; longer and non-collinear orders weren't tried, and the real crystal's may differ", "in our DFT code's spheres, which differ from VASP's, its magnetic atoms nearest the interface have 1.4 to 2.5 µB on Fe, against 2.1 to 2.5 µB on Fe at the bare face; inside the slab they have 1.9 to 2.0 µB on Fe", "with spins started as in the bulk, the joined cell has 104.5 µB, and its parts 107.2"], "moments_of_the_structures_atoms_bohr_magnetons": [0.0, -0.0, -0.0, 0.0, 0.0, 0.0, 0.0, -0.0, 0.0, 0.0, -0.0, 0.0, -0.0, -0.0, 0.0, 0.0, 0.0, -0.0, 0.0, 0.0, 0.0, 0.0, -0.0, -0.0, 0.0, 0.0, 0.0, 0.02, 0.0, -0.0, -0.0, 0.0, 0.0, -0.0, 0.0, 0.0, 0.0, 0.0, 0.0, 0.0, 0.0, 0.0, 0.0, 0.0, 0.0, 0.0, 0.0, 0.0, 0.0, 0.0, 0.0, 0.0, 0.02, -0.0, -0.01, 0.01, 2.68, -0.12, -0.14, 2.13, 2.13, -0.06, -0.06, 2.05, 2.03, -0.06, -0.06, 1.95, 1.96, -0.06, -0.05, 1.98, 1.93, -0.05, -0.05, 1.95, 1.89, -0.05, -0.06, 1.84, 2.03, -0.07, -0.06, 1.91, 1.91, -0.07, -0.05, 1.78, 1.49, -0.11, -0.14, 2.27, 2.68, -0.12, -0.14, 2.14, 2.12, -0.06, -0.06, 2.06, 2.03, -0.06, -0.06, 1.96, 1.97, -0.06, -0.05, 1.99, 1.96, -0.05, -0.05, 1.91, 1.94, -0.05, -0.06, 1.83, 2.02, -0.08, -0.07, 2.08, 1.97, -0.05, -0.07, 1.99, 2.01, -0.1, -0.09, 2.17, 2.68, -0.12, -0.14, 2.13, 2.12, -0.06, -0.06, 2.05, 2.03, -0.06, -0.06, 1.96, 1.95, -0.06, -0.05, 1.99, 1.9, -0.05, -0.05, 1.89, 1.93, -0.05, -0.06, 1.78, 1.99, -0.07, -0.06, 1.97, 1.77, -0.06, -0.05, 1.52, 1.43, -0.1, -0.13, 2.54], "structure": {"cell_A": [[4.047, 0.0, 0.0], [0.0, 17.872, 0.0], [0.0, 0.0, 46.08]], "symbols": "S Rb Y S S Rb Y S S Rb Y S S Rb Y S S Rb Y S S Rb Y S S Rb Y S S Rb Y S S Rb Y S S Rb Y S S Rb Y S S Rb Y S S Rb Y S S Rb Y S Fe B B Fe Fe B B Fe Fe B B Fe Fe B B Fe Fe B B Fe Fe B B Fe Fe B B Fe Fe B B Fe Fe B B Fe Fe B B Fe Fe B B Fe Fe B B Fe Fe B B Fe Fe B B Fe Fe B B Fe Fe B B Fe Fe B B Fe Fe B B Fe Fe B B Fe Fe B B Fe Fe B B Fe Fe B B Fe Fe B B Fe Fe B B Fe Fe B B Fe Fe B B Fe Fe B B Fe", "substrate_atoms": 56, "positions_from_the_learned_potential_A": [[2.03, 0.53, 7.12], [0.01, 6.79, 7.08], [4.05, 2.26, 7.55], [2.02, 4.17, 7.54], [0.0, 2.36, 10.19], [2.03, 8.66, 10.29], [2.02, 4.26, 10.3], [4.05, 6.1, 10.52], [2.02, 4.2, 13.08], [4.05, 1.6, 13.31], [4.05, 6.07, 13.31], [2.02, 7.94, 13.53], [4.05, 6.04, 16.07], [2.02, 3.44, 16.29], [2.02, 7.9, 16.29], [4.05, 0.84, 16.52], [2.02, 7.87, 19.06], [4.05, 5.27, 19.28], [4.05, 0.8, 19.28], [2.02, 2.67, 19.51], [4.05, 0.71, 21.94], [2.03, 7.06, 22.28], [2.03, 2.6, 22.19], [0.0, 4.45, 22.46], [2.02, 2.34, 24.85], [0.0, 17.87, 24.92], [0.0, 4.08, 25.21], [2.03, 5.88, 25.33], [2.03, 9.47, 7.12], [0.01, 15.72, 7.08], [4.05, 11.19, 7.55], [2.02, 13.1, 7.54], [0.0, 11.29, 10.19], [2.03, 17.59, 10.29], [2.02, 13.2, 10.3], [4.05, 15.04, 10.52], [2.02, 13.14, 13.08], [4.05, 10.54, 13.31], [4.05, 15.01, 13.31], [2.02, 16.88, 13.53], [4.05, 14.97, 16.07], [2.02, 12.37, 16.29], [2.02, 16.84, 16.29], [4.05, 9.77, 16.52], [2.02, 16.8, 19.06], [4.05, 14.21, 19.28], [4.05, 9.74, 19.28], [2.02, 11.61, 19.51], [0.0, 9.71, 22.12], [2.03, 16.0, 22.3], [2.03, 11.58, 22.37], [0.0, 13.42, 22.75], [2.05, 11.55, 25.22], [0.09, 8.67, 25.43], [4.03, 13.55, 25.67], [2.01, 15.54, 25.72], [0.08, 11.9, 39.0], [2.09, 12.57, 38.62], [0.06, 9.92, 38.44], [2.11, 10.59, 38.06], [1.14, 8.27, 37.68], [3.18, 8.93, 37.31], [1.16, 12.24, 37.12], [3.17, 12.91, 36.74], [0.08, 10.59, 36.36], [2.09, 11.25, 35.99], [0.06, 8.61, 35.8], [2.11, 9.27, 35.42], [1.14, 12.91, 35.05], [3.18, 7.62, 34.67], [1.16, 10.93, 34.48], [3.17, 11.59, 34.1], [0.08, 9.27, 33.73], [2.09, 9.94, 33.35], [0.06, 7.29, 33.16], [2.11, 7.95, 32.78], [1.14, 11.59, 32.41], [3.18, 12.26, 32.03], [1.16, 9.61, 31.84], [3.17, 10.28, 31.46], [0.08, 7.96, 31.09], [2.09, 8.62, 30.71], [0.06, 11.93, 30.52], [2.11, 12.6, 30.15], [1.14, 10.28, 29.77], [3.18, 10.94, 29.39], [1.16, 8.3, 29.21], [3.17, 8.96, 28.83], [0.08, 12.6, 28.45], [2.09, 7.31, 28.08], [0.06, 10.62, 27.89], [2.11, 11.28, 27.51], [0.08, 5.95, 39.0], [2.09, 6.61, 38.62], [0.06, 3.96, 38.44], [2.11, 4.63, 38.06], [1.14, 2.31, 37.68], [3.18, 2.97, 37.31], [1.16, 6.28, 37.12], [3.17, 6.95, 36.74], [0.08, 4.63, 36.36], [2.09, 5.3, 35.99], [0.06, 2.65, 35.8], [2.11, 3.31, 35.42], [1.14, 6.95, 35.05], [3.18, 1.66, 34.67], [1.16, 4.97, 34.48], [3.17, 5.63, 34.1], [0.08, 3.31, 33.73], [2.09, 3.98, 33.35], [0.06, 1.33, 33.16], [2.11, 2.0, 32.78], [1.14, 5.64, 32.41], [3.18, 6.3, 32.03], [1.16, 3.65, 31.84], [3.17, 4.32, 31.46], [0.08, 2.0, 31.09], [2.09, 2.66, 30.71], [0.06, 5.97, 30.52], [2.11, 6.64, 30.15], [1.14, 4.32, 29.77], [3.18, 4.99, 29.39], [1.16, 2.34, 29.21], [3.17, 3.0, 28.83], [0.08, 6.64, 28.45], [2.09, 1.35, 28.08], [0.06, 4.66, 27.89], [2.11, 5.32, 27.51], [0.08, 17.86, 39.0], [2.09, 0.65, 38.62], [0.06, 15.88, 38.44], [2.11, 16.54, 38.06], [1.14, 14.22, 37.68], [3.18, 14.89, 37.31], [1.16, 0.33, 37.12], [3.17, 0.99, 36.74], [0.08, 16.55, 36.36], [2.09, 17.21, 35.99], [0.06, 14.56, 35.8], [2.11, 15.23, 35.42], [1.14, 0.99, 35.05], [3.18, 13.57, 34.67], [1.16, 16.88, 34.48], [3.17, 17.55, 34.1], [0.08, 15.23, 33.73], [2.09, 15.89, 33.35], [0.06, 13.25, 33.16], [2.11, 13.91, 32.78], [1.14, 17.55, 32.41], [3.18, 0.34, 32.03], [1.16, 15.57, 31.84], [3.17, 16.23, 31.46], [0.08, 13.91, 31.09], [2.09, 14.58, 30.71], [0.06, 0.02, 30.52], [2.11, 0.68, 30.15], [1.14, 16.24, 29.77], [3.18, 16.9, 29.39], [1.16, 14.25, 29.21], [3.17, 14.92, 28.83], [0.08, 0.68, 28.45], [2.09, 13.26, 28.08], [0.06, 16.57, 27.89], [2.11, 17.24, 27.51]], "relaxed_positions_A": [[2.03, 0.53, 7.12], [0.01, 6.79, 7.08], [4.05, 2.26, 7.55], [2.02, 4.17, 7.54], [0.0, 2.36, 10.19], [2.03, 8.66, 10.29], [2.02, 4.26, 10.3], [4.05, 6.1, 10.52], [2.02, 4.2, 13.08], [4.05, 1.6, 13.31], [4.05, 6.07, 13.31], [2.02, 7.94, 13.53], [4.05, 6.04, 16.07], [2.02, 3.44, 16.29], [2.02, 7.9, 16.29], [4.05, 0.84, 16.52], [2.02, 7.87, 19.06], [4.05, 5.27, 19.28], [4.05, 0.8, 19.28], [2.02, 2.67, 19.51], [4.05, 0.74, 21.98], [2.03, 7.1, 22.3], [2.03, 2.62, 22.21], [0.0, 4.49, 22.45], [2.02, 2.49, 24.9], [-0.01, 17.97, 25.08], [0.01, 4.24, 25.17], [2.04, 6.08, 25.39], [2.03, 9.47, 7.12], [0.01, 15.72, 7.08], [4.05, 11.19, 7.55], [2.02, 13.1, 7.54], [0.0, 11.29, 10.19], [2.03, 17.59, 10.29], [2.02, 13.2, 10.3], [4.05, 15.04, 10.52], [2.02, 13.14, 13.08], [4.05, 10.54, 13.31], [4.05, 15.01, 13.31], [2.02, 16.88, 13.53], [4.05, 14.97, 16.07], [2.02, 12.37, 16.29], [2.02, 16.84, 16.29], [4.05, 9.77, 16.52], [2.02, 16.8, 19.06], [4.05, 14.21, 19.28], [4.05, 9.74, 19.28], [2.02, 11.61, 19.51], [-0.0, 9.72, 22.1], [2.02, 16.02, 22.33], [2.02, 11.59, 22.36], [-0.01, 13.42, 22.75], [2.03, 11.55, 25.23], [0.08, 8.77, 25.44], [4.01, 13.5, 25.67], [1.98, 15.45, 25.62], [0.09, 11.94, 38.91], [2.1, 12.61, 38.53], [0.07, 9.96, 38.34], [2.12, 10.62, 37.97], [1.15, 8.3, 37.59], [3.19, 8.97, 37.21], [1.17, 12.28, 37.03], [3.18, 12.94, 36.65], [0.09, 10.62, 36.27], [2.1, 11.29, 35.89], [0.07, 8.64, 35.71], [2.12, 9.31, 35.33], [1.15, 12.95, 34.95], [3.19, 7.65, 34.58], [1.17, 10.96, 34.39], [3.18, 11.63, 34.01], [0.09, 9.31, 33.64], [2.1, 9.97, 33.26], [0.07, 7.33, 33.07], [2.12, 7.99, 32.69], [1.13, 11.62, 32.36], [3.18, 12.27, 31.98], [1.14, 9.63, 31.77], [3.14, 10.28, 31.4], [0.1, 7.97, 31.02], [2.07, 8.64, 30.62], [0.07, 11.94, 30.51], [2.11, 12.59, 30.17], [1.13, 10.32, 29.73], [3.15, 10.96, 29.36], [1.16, 8.38, 28.95], [3.18, 8.97, 28.89], [0.14, 12.61, 28.54], [2.19, 7.32, 28.11], [0.08, 10.64, 27.93], [2.06, 11.29, 27.55], [0.09, 5.98, 38.91], [2.1, 6.65, 38.53], [0.07, 4.0, 38.34], [2.12, 4.67, 37.97], [1.15, 2.35, 37.59], [3.19, 3.01, 37.21], [1.17, 6.32, 37.03], [3.18, 6.99, 36.65], [0.09, 4.67, 36.27], [2.1, 5.33, 35.89], [0.07, 2.68, 35.71], [2.12, 3.35, 35.33], [1.15, 6.99, 34.95], [3.19, 1.7, 34.58], [1.17, 5.01, 34.39], [3.18, 5.67, 34.01], [0.09, 3.35, 33.64], [2.1, 4.02, 33.26], [0.07, 1.37, 33.07], [2.12, 2.03, 32.69], [1.13, 5.66, 32.34], [3.18, 6.3, 31.97], [1.15, 3.66, 31.75], [3.14, 4.3, 31.38], [0.11, 2.01, 30.98], [2.08, 2.66, 30.6], [0.06, 5.94, 30.5], [2.1, 6.62, 30.14], [1.13, 4.3, 29.67], [3.16, 4.94, 29.33], [1.17, 2.28, 28.91], [3.18, 2.92, 28.82], [0.12, 6.65, 28.56], [2.17, 1.13, 28.07], [0.05, 4.64, 27.88], [2.07, 5.4, 27.57], [0.09, 17.9, 38.91], [2.1, 0.69, 38.53], [0.07, 15.92, 38.34], [2.12, 16.58, 37.97], [1.15, 14.26, 37.59], [3.19, 14.93, 37.21], [1.17, 0.36, 37.03], [3.18, 1.03, 36.65], [0.09, 16.58, 36.27], [2.1, 17.25, 35.89], [0.07, 14.6, 35.71], [2.12, 15.26, 35.33], [1.15, 1.03, 34.95], [3.19, 13.61, 34.58], [1.17, 16.92, 34.39], [3.18, 17.59, 34.01], [0.09, 15.27, 33.64], [2.1, 15.93, 33.26], [0.07, 13.28, 33.07], [2.12, 13.95, 32.69], [1.13, 17.58, 32.36], [3.18, 0.36, 31.99], [1.14, 15.58, 31.8], [3.14, 16.23, 31.44], [0.11, 13.94, 31.04], [2.08, 14.59, 30.66], [0.06, 0.01, 30.51], [2.1, 0.65, 30.19], [1.13, 16.24, 29.79], [3.16, 16.84, 29.43], [1.16, 14.32, 28.98], [3.18, 14.85, 28.95], [0.11, 0.56, 28.53], [2.18, 13.24, 28.11], [0.07, 16.46, 28.0], [2.06, 16.86, 27.6]], "largest_force_eV_per_A": 0.065}, "run_times": ["structure search with the learned potential PET-MAD and D3 (164 atoms): 265 s on 16 vCPUs (AMD EPYC).", "r²SCAN+rVV10 potentials and edges of a bulk crystal in our DFT code (4 atoms): 6 s on 16 vCPUs (Intel Xeon).", "HSE06 band edges of a bulk crystal in our DFT code (4 atoms): 7 s on 16 vCPUs (AMD EPYC).", "r²SCAN+rVV10 relaxation of a slab in our DFT code, 5 runs (56 to 164 atoms): 26 to 3,620 s each on 16 vCPUs (AMD EPYC, Intel Xeon).", "r²SCAN+rVV10 single point of a slab in our DFT code, 2 runs (164 atoms): 440 to 481 s each on 60 vCPUs (AMD EPYC, Intel Xeon).", "r²SCAN+rVV10 single point of a slab in our DFT code, 3 runs (56 to 108 atoms): 45 to 189 s each on 16 vCPUs (AMD EPYC, Intel Xeon)."]}